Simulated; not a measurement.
{"material": "amorphous Ta₄₄Si₂₄Al₁₉Sc₁₃ oxide", "family": "silicate, aluminate and oxynitride glasses", "design": {"Al": 19, "Mg": 0, "Sr": 0, "La": 0, "Y": 0, "Sc": 13, "Ta": 44, "Ti": 0, "nitrogen": 0}, "nominal_atomic_percent": {"Ta": 14.38, "Si": 7.84, "Al": 6.21, "Sc": 4.25, "O": 67.32}, "method": "One small cell of this glass, which a learned potential quenched from the melt. r²SCAN in the DFT code relaxed the atoms without spin, in a cell whose volume the potential had set, and HSE06 was run on the result. A gap lies between a cell's highest filled and lowest empty levels at Γ, so tail and defect states count. The formation energy is from the elements' crystals and O₂ and N₂ molecules, with no correction. The quench is many orders of magnitude faster than any real melt's, and the glass has no hydrogen or pores, so a deposited film may be denser or lighter. This composition may crystallise or unmix when it is really melted.", "check_against_measurements": "None of these values has been checked against measurements.", "atoms_in_the_cell": {"Al": 5, "O": 54, "Sc": 3, "Si": 6, "Ta": 12}, "shows_crystalline_order": false, "formation_energy_ev_per_atom": -3.043, "r2scan_gap_ev": 3.878, "hse06_gap_ev": 5.009, "relaxation": {"converged": true, "steps": 7, "energy_change_ev": -0.317, "largest_force_left_ev_per_angstrom": 0.067}, "structure_from_the_learned_potential": {"cubic_cell_side_angstrom": 10.448, "positions_angstrom": {"Al": [[6.537, 9.537, 1.65], [2.556, 5.516, 3.595], [1.716, 0.141, 6.817], [8.823, 5.72, 0.46], [2.614, 2.331, 4.681]], "O": [[8.943, 7.332, 2.173], [2.989, 2.885, 8.142], [4.883, 4.2, 10.416], [6.941, 1.721, 7.362], [9.901, 1.053, 10.224], [2.055, 0.751, 0.622], [0.009, 6.152, 10.102], [5.487, 3.532, 2.539], [7.055, 9.162, 8.06], [9.546, 2.649, 7.379], [1.196, 4.636, 7.031], [1.826, 7.182, 7.596], [2.331, 6.33, 5.11], [5.52, 3.833, 8.007], [2.476, 1.478, 3.169], [5.676, 0.466, 2.283], [2.752, 5.566, 9.833], [1.614, 1.775, 6.06], [8.783, 0.128, 5.788], [1.184, 0.88, 8.342], [6.318, 7.999, 2.442], [2.244, 8.871, 9.545], [3.681, 5.389, 7.177], [8.959, 5.777, 7.56], [3.108, 9.581, 7.158], [8.053, 7.107, 9.991], [9.999, 5.379, 4.513], [6.364, 6.074, 8.263], [9.815, 9.107, 3.815], [9.198, 7.819, 6.069], [2.318, 3.355, 1.173], [1.468, 5.676, 2.198], [5.311, 6.641, 0.107], [8.22, 9.882, 1.89], [9.598, 2.609, 4.541], [10.065, 9.061, 8.936], [4.072, 5.798, 2.735], [4.362, 7.587, 8.491], [0.701, 9.503, 6.013], [7.391, 6.504, 4.324], [0.211, 2.197, 1.931], [6.888, 1.909, 4.688], [7.798, 4.171, 5.992], [0.526, 3.457, 9.627], [4.886, 0.874, 8.639], [4.17, 2.242, 5.578], [8.28, 4.188, 9.958], [7.235, 5.596, 1.788], [0.223, 9.177, 1.252], [9.793, 4.449, 1.395], [7.518, 1.619, 10.052], [6.159, 9.443, 10.375], [8.041, 2.458, 2.003], [2.053, 3.893, 4.114]], "Sc": [[0.123, 3.863, 3.288], [10.152, 7.238, 8.366], [7.585, 4.284, 8.044]], "Si": [[2.951, 8.358, 8.19], [7.453, 6.929, 2.771], [2.235, 5.854, 6.626], [9.456, 8.939, 2.261], [1.829, 1.879, 1.742], [9.706, 9.258, 5.421]], "Ta": [[4.601, 2.32, 7.405], [8.475, 2.024, 5.839], [8.688, 5.896, 5.623], [6.707, 0.458, 8.86], [4.535, 5.443, 8.898], [0.763, 10.09, 10.057], [6.48, 2.02, 2.892], [5.298, 5.188, 1.5], [9.175, 2.63, 0.452], [6.464, 7.75, 9.275], [1.353, 4.922, 0.453], [1.006, 2.855, 7.853]]}}, "structure_relaxed_by_dft": {"cubic_cell_side_angstrom": 10.448, "positions_angstrom": {"Al": [[6.513, 9.545, 1.656], [2.539, 5.526, 3.595], [1.72, 0.144, 6.794], [8.839, 5.707, 0.446], [2.626, 2.338, 4.674]], "O": [[8.934, 7.344, 2.153], [3.011, 2.828, 8.142], [4.858, 4.186, 10.426], [6.903, 1.646, 7.328], [9.88, 1.041, 10.203], [2.032, 0.767, 0.604], [10.436, 6.149, 10.078], [5.449, 3.527, 2.546], [7.057, 9.152, 8.082], [9.547, 2.654, 7.363], [1.235, 4.604, 7.053], [1.85, 7.176, 7.585], [2.374, 6.308, 5.132], [5.559, 3.836, 8.041], [2.514, 1.497, 3.149], [5.681, 0.495, 2.28], [2.764, 5.597, 9.854], [1.628, 1.77, 6.048], [8.823, 0.125, 5.805], [1.157, 0.871, 8.334], [6.305, 7.995, 2.416], [2.23, 8.887, 9.507], [3.689, 5.358, 7.231], [8.961, 5.808, 7.56], [3.122, 9.596, 7.145], [7.991, 7.114, 10.043], [9.996, 5.365, 4.557], [6.349, 6.085, 8.265], [9.806, 9.122, 3.81], [9.213, 7.814, 6.065], [2.252, 3.401, 1.2], [1.448, 5.747, 2.205], [5.301, 6.618, 0.119], [8.199, 9.889, 1.881], [9.593, 2.572, 4.533], [10.04, 9.047, 8.94], [4.058, 5.784, 2.719], [4.374, 7.605, 8.5], [0.725, 9.474, 6.008], [7.397, 6.527, 4.298], [0.201, 2.17, 1.938], [6.902, 1.889, 4.645], [7.812, 4.172, 6.0], [0.519, 3.425, 9.637], [4.874, 0.866, 8.674], [4.174, 2.275, 5.615], [8.307, 4.174, 9.958], [7.223, 5.589, 1.791], [0.224, 9.181, 1.243], [9.825, 4.452, 1.406], [7.493, 1.616, 10.053], [6.155, 9.448, 10.373], [8.055, 2.473, 2.007], [2.016, 3.892, 4.082]], "Sc": [[0.096, 3.845, 3.293], [10.202, 7.255, 8.336], [7.631, 4.347, 8.048]], "Si": [[2.964, 8.372, 8.166], [7.45, 6.942, 2.744], [2.258, 5.828, 6.643], [9.446, 8.957, 2.252], [1.838, 1.883, 1.735], [9.732, 9.239, 5.419]], "Ta": [[4.621, 2.334, 7.427], [8.467, 1.99, 5.819], [8.656, 5.899, 5.605], [6.69, 0.47, 8.86], [4.557, 5.452, 8.923], [0.782, 10.063, 10.061], [6.484, 2.034, 2.863], [5.284, 5.186, 1.502], [9.212, 2.605, 0.458], [6.457, 7.788, 9.282], [1.365, 4.978, 0.48], [0.97, 2.816, 7.876]]}}, "run_times": ["a learned potential's quench at 7 K/ps in LAMMPS, 4 melts to a run, 4 runs (398 to 401 atoms): 2,949 to 3,290 s each on 4 vCPUs (AMD EPYC, Intel Xeon).", "a learned potential's quench of 6 small cells in LAMMPS (80 atoms): 197 s on 4 vCPUs (AMD EPYC).", "r²SCAN relaxation, 6 runs (79 to 82 atoms): 25 to 195 s each on 16 vCPUs (AMD EPYC, Intel Xeon).", "r²SCAN single point, 6 runs (79 to 82 atoms): 9 to 17 s each on 16 vCPUs (AMD EPYC, Intel Xeon).", "HSE06 single point, 6 runs (79 to 82 atoms): 15 to 38 s each on 16 vCPUs (AMD EPYC, Intel Xeon)."]}